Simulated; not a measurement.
{"material": "Pm-3m KNiF₃(100) on I-42m Cu₂CdSnS₄(001)", "family": "junctions of semiconductors and insulators", "design": {"substrate": "Cu2CdSnS4", "film": "KNiF3", "fit": 1}, "method": "One abrupt interface between two stoichiometric slabs in vacuum, at 0 K, with the film strained to the substrate. Indices are on the axes of each space group's standard setting. Each crystal was relaxed beforehand in r²SCAN+rVV10 in VASP. The learned potential PET-MAD ranked its faces and endings, and with D3 chose the arrangement, and but for magnetic metals and some other magnets set the film's thinning and inner displacements and each slab's far face, which DFT holds as they are. r²SCAN+rVV10 in our DFT code (PAW, 480 eV, dipole correction) relaxed up to 6 Å on each side of the interface, and the same atoms of each slab alone, for up to three pairs of endings. The values are those of the pair with the highest work of separation less the cost of its two cuts, which is the potential's less what the bare slabs gain in DFT. Band edges are those of the unstrained bulk crystals in HSE06, plus any spin–orbit shift from r²SCAN in VASP, lined up by the atoms' potentials in each slab's middle, and followed to the interface along any field there.", "check_against_measurements": {"summary": "The valence offsets were compared with published measurements on 103 pairs, whatever face was measured, and the conduction offsets on 40, many of them derived from measured gaps. They were 0.91 and 0.93 eV off (root mean square). Half of the valence offsets were within 0.38 eV, but 19 missed by over 1 eV, and the worst by 3.9 eV. Sorted afterwards, those with a face that is said to be made neutral by a partly filled plane, or with a warning of a field, did no better than predicting no change, and those with a gap of over 6 eV were about 1.2 eV off. The work and the dipole are unchecked. About a fifth of the library was added after this comparison: most of its magnets, ordered alloys and semimetals, every crystal of over 24 atoms, and those with Pr, Nd or a noble gas.", "properties": {"valence offset": {"bar": "missed, with a mean error in a change of 0.92 eV, against a bar of 0.35 and 1.76 for predicting no change", "least_change_taken_as_resolved": "0.95 eV"}, "conduction offset": {"bar": "missed, with a mean error in a change of 0.70 eV, against a bar of 0.35 and 1.42 for predicting no change", "least_change_taken_as_resolved": "0.95 eV"}}}, "warnings": ["HSE06 can miss a magnet's gap by over 1 eV. It makes those of iron(III)'s and chromium(III)'s oxides too wide, and those of manganese(II)'s compounds too narrow.", "Nothing tests how far the two crystals would react in time, or whether this interface could be grown. Other faces, endings or oxygen contents can give very different values."], "caution": "Some of these results are doubtful; see the notes after them.", "substrate": {"formula": "Cu2CdSnS4", "space_group": "I-42m", "lattice_lengths_A": [5.559, 5.559, 10.857], "face": "(001)", "cells_in_the_ending": 1, "outer_planes_before_relaxing": "Cu, S₂ at 1.2 Å, CdSn at 2.7 Å (the cut goes through a plane of Cu₂, and leaves it partly filled, with Cu)", "on_the_relaxed_bare_face": "each element's outermost atom lies at a depth of 0.0 Å for Cu, 0.1 Å for S, 1.6 Å for Cd and 1.6 Å for Sn", "hse06_gap_eV": 1.07, "r2scan_rvv10_gap_without_spin_orbit_coupling_eV": 0.29, "spin_orbit_coupling_included": true, "bare_ionisation_energy_eV": 5.59, "bare_electron_affinity_eV": 4.52}, "film": {"formula": "KNiF3", "space_group": "Pm-3m", "lattice_lengths_A": [3.974, 3.974, 3.974], "face": "(100)", "cells_in_the_ending": 1, "outer_planes_before_relaxing": "Ni₂F₄, K₂F₂ at 2.0 Å", "on_the_relaxed_bare_face": "each element's outermost atom lies at a depth of 0.0 Å for F, 0.1 Å for Ni and 2.0 Å for K", "space_group_note": "The group is that without the spins. The cell was relaxed in a magnetic order of lower symmetry.", "note": "The lattice lengths are the unstrained crystal's, and the bare levels the strained film's.", "hse06_gap_eV": 6.24, "r2scan_rvv10_gap_without_spin_orbit_coupling_eV": 3.26, "spin_orbit_coupling_included": false, "bare_ionisation_energy_eV": 7.9, "bare_electron_affinity_eV": 1.65}, "fit": "1 cell of KNiF₃(100) on 1 of Cu₂CdSnS₄(001), with [01-1] along [100], in 30.9 Å² and 90 atoms; the film is strained by −1.1% and −1.1% in the plane and +0.8% along its normal", "values": {"valence_offset_eV": -1.65, "conduction_offset_eV": 3.53, "work_of_separation_J_per_m2": 0.7, "shortest_distance_across_A": 2.2, "interface_dipole_eV": 0.66, "alignment": "straddling (type I), with the lower conduction edge in Cu₂CdSnS₄ and the higher valence edge in Cu₂CdSnS₄"}, "standard_errors": {}, "definitions": {"valence_offset_eV": "The film's valence edge less the substrate's.", "conduction_offset_eV": "The film's conduction edge less the substrate's.", "work_of_separation_J_per_m2": "The energy to part the interface into two relaxed slabs, with the film still strained.", "shortest_distance_across_A": "The shortest distance between an atom of the substrate and one of the film.", "interface_dipole_eV": "How far joining raises the film's levels against the substrate's, from where a common vacuum level puts them."}, "search": ["the learned potential PET-MAD, with D3's dispersion, relaxed 32 placings of 2 pairs of endings, and has a work of separation of 0.50 J/m² for this one", "Cu₂CdSnS₄ ends, before relaxing and in one cell of its face, in Cu, S₂ at 1.2 Å, CdSn at 2.7 Å (the cut goes through a plane of Cu₂, and leaves it partly filled, with Cu)", "KNiF₃ ends, before relaxing and in one cell of its face, in Ni₂F₄, K₂F₂ at 2.0 Å", "the potential has no spin, and was given Mg in place of Ni"], "other_endings": ["in the same DFT with KNiF₃ ending in K₂F₂, Ni₂F₄ at 2.0 Å, which ranks 0.34 J/m² behind: valence offset −2.05 eV, conduction offset +3.12 eV, dipole −1.31 eV and work of separation 0.36 J/m², with a bare ionisation energy of 6.33 eV for KNiF₃ and F–Cu nearest across (its joined cell's furthest atom, of Cu, moved 0.75 Å)"], "bonding": "shortest distance across 2.20 Å (F–Cu, the film's atom first); contacts within 1.17 times their covalent radii and 0.7 Å of both atoms' shortest: F–Cu 3.2 per nm² at 2.20 Å, Ni–S 6.5 per nm² at 2.59 Å", "magnetism": ["bulk KNiF₃ is antiferromagnetic, with 1.7 µB on Ni, which came lowest from 4 collinear starts in VASP's r²SCAN before it was relaxed, by 38 meV for each magnetic atom; longer and non-collinear orders weren't tried, and the real crystal's may differ", "in our DFT code's spheres, which differ from VASP's, its magnetic atoms nearest the interface have 1.6 µB on Ni, against 1.7 µB on Ni at the bare face; inside the slab they have 1.7 µB on Ni", "KNiF₃'s cells are counted as magnetic ones, and its slab's moments needn't cancel", "with spins started as in the bulk, the joined cell has 0.0 µB, and its parts 0.0"], "moments_of_the_structures_atoms_bohr_magnetons": [-0.0, 0.0, -0.0, -0.0, 0.0, -0.0, -0.0, -0.0, -0.0, 0.0, 0.0, 0.0, 0.0, 0.0, -0.0, -0.0, -0.0, -0.0, 0.0, 0.0, 0.0, -0.0, 0.0, 0.0, 0.0, -0.0, 0.0, 0.0, 0.0, 0.0, -0.0, -0.0, 0.0, -0.0, 0.0, 0.0, 0.0, -0.01, 0.01, -0.0, 0.0, 0.04, 0.0, -0.04, 1.67, -0.0, -0.0, -1.67, 0.0, 0.0, -0.0, 0.0, -0.0, -0.0, 1.67, 0.0, -0.0, -1.67, -0.0, -0.0, -0.0, 0.0, -0.0, -0.0, 1.67, 0.0, 0.0, -1.67, -0.0, -0.0, 0.0, 0.0, -0.0, -0.0, 1.67, 0.0, 0.0, -1.67, -0.0, 0.0, 0.0, 0.01, -0.0, -0.01, 1.64, 0.0, -0.0, -1.64, -0.0, -0.0], "structure": {"cell_A": [[5.559, 0.0, 0.0], [0.0, 5.559, 0.0], [0.0, 0.0, 60.48]], "symbols": "Cu S S Cd Sn S S Cu Cu S S Cd Sn S S Cu Cu S S Cd Sn S S Cu Cu S S Cd Sn S S Cu Cu S S Cd Sn S S Cu K F K F Ni F F Ni F F K F K F Ni F F Ni F F K F K F Ni F F Ni F F K F K F Ni F F Ni F F K F K F Ni F F Ni F F", "substrate_atoms": 40, "positions_from_the_learned_potential_A": [[0.0, 2.79, 7.5], [4.01, 1.35, 7.58], [1.57, 4.21, 7.58], [0.0, 5.56, 9.09], [2.78, 2.78, 9.11], [1.44, 1.43, 10.64], [4.13, 4.12, 10.64], [2.78, 5.55, 11.81], [0.0, 2.77, 11.82], [1.34, 4.22, 13.01], [4.22, 1.34, 13.01], [2.78, 2.78, 14.53], [5.56, 5.56, 14.53], [4.22, 4.22, 16.05], [1.34, 1.34, 16.05], [5.56, 2.78, 17.25], [2.78, 5.56, 17.25], [4.12, 1.44, 18.44], [1.44, 4.12, 18.44], [5.56, 5.56, 19.96], [2.78, 2.78, 19.96], [1.44, 1.44, 21.48], [4.12, 4.12, 21.48], [2.78, 5.56, 22.68], [5.56, 2.78, 22.68], [1.34, 4.22, 23.87], [4.22, 1.34, 23.87], [2.78, 2.78, 25.39], [5.56, 5.56, 25.39], [4.22, 4.22, 26.91], [1.34, 1.34, 26.91], [5.56, 2.78, 28.1], [2.78, 5.56, 28.12], [4.11, 1.45, 29.28], [1.44, 4.11, 29.28], [5.55, 0.0, 30.79], [2.78, 2.78, 30.83], [1.55, 1.3, 32.3], [4.02, 4.24, 32.3], [0.01, 2.77, 32.62], [4.17, 1.38, 52.9], [4.17, 4.16, 52.98], [1.39, 4.17, 52.91], [1.39, 1.38, 52.98], [4.17, 4.16, 50.99], [2.78, 2.77, 50.98], [0.0, 2.77, 50.98], [1.39, 1.38, 50.99], [5.56, 5.55, 50.98], [2.78, 5.55, 50.98], [1.39, 4.16, 48.99], [1.39, 1.38, 49.0], [4.17, 1.38, 48.98], [4.17, 4.16, 48.99], [1.39, 1.38, 47.01], [0.0, 5.55, 47.01], [2.78, 5.55, 47.01], [4.17, 4.16, 47.01], [2.78, 2.77, 47.01], [0.0, 2.77, 47.01], [4.17, 1.38, 45.0], [4.17, 4.16, 45.0], [1.39, 4.16, 45.0], [1.39, 1.38, 45.0], [4.17, 4.16, 43.0], [2.78, 2.77, 43.0], [0.0, 2.77, 43.0], [1.39, 1.38, 43.0], [0.0, 5.55, 43.0], [2.78, 5.55, 43.0], [1.39, 4.16, 41.0], [1.39, 1.38, 41.0], [4.17, 1.38, 41.0], [4.17, 4.16, 41.0], [1.39, 1.38, 39.01], [0.0, 5.55, 39.02], [2.78, 5.55, 38.99], [4.17, 4.16, 39.01], [2.78, 2.77, 39.0], [0.0, 2.77, 39.03], [4.17, 1.38, 36.98], [4.22, 4.14, 37.02], [1.39, 4.17, 36.98], [1.34, 1.41, 37.02], [4.14, 4.18, 35.07], [2.78, 2.77, 35.04], [5.56, 2.77, 34.9], [1.42, 1.36, 35.07], [5.56, 5.56, 34.96], [2.78, 5.55, 35.1]], "relaxed_positions_A": [[0.0, 2.79, 7.5], [4.01, 1.35, 7.58], [1.57, 4.21, 7.58], [0.0, 5.56, 9.09], [2.78, 2.78, 9.11], [1.44, 1.43, 10.64], [4.13, 4.12, 10.64], [2.78, 5.55, 11.81], [0.0, 2.77, 11.82], [1.34, 4.22, 13.01], [4.22, 1.34, 13.01], [2.78, 2.78, 14.53], [5.56, 5.56, 14.53], [4.22, 4.22, 16.05], [1.34, 1.34, 16.05], [5.56, 2.78, 17.25], [2.78, 5.56, 17.25], [4.12, 1.44, 18.44], [1.44, 4.12, 18.44], [5.56, 5.56, 19.96], [2.78, 2.78, 19.96], [1.44, 1.44, 21.48], [4.12, 4.12, 21.48], [2.78, 5.56, 22.68], [5.56, 2.78, 22.68], [1.34, 4.22, 23.87], [4.22, 1.34, 23.87], [2.78, 2.78, 25.39], [5.56, 5.56, 25.39], [4.22, 4.22, 26.91], [1.34, 1.34, 26.91], [5.56, 2.78, 28.12], [2.78, 5.56, 28.12], [4.11, 1.45, 29.32], [1.44, 4.11, 29.32], [5.55, 0.0, 30.83], [2.78, 2.78, 30.89], [1.54, 1.3, 32.38], [4.02, 4.25, 32.38], [0.0, 2.77, 32.68], [4.17, 1.39, 52.88], [4.17, 4.17, 52.96], [1.39, 4.17, 52.89], [1.39, 1.38, 52.96], [4.17, 4.16, 50.97], [2.78, 2.77, 50.96], [0.0, 2.77, 50.96], [1.39, 1.38, 50.97], [5.56, 5.55, 50.96], [2.78, 5.55, 50.96], [1.39, 4.16, 48.96], [1.39, 1.38, 48.98], [4.17, 1.38, 48.96], [4.17, 4.16, 48.97], [1.39, 1.38, 46.99], [0.0, 5.55, 46.99], [2.78, 5.55, 46.99], [4.17, 4.16, 46.99], [2.78, 2.77, 46.99], [0.0, 2.77, 46.99], [4.17, 1.38, 44.98], [4.17, 4.16, 44.98], [1.39, 4.16, 44.98], [1.39, 1.38, 44.98], [4.17, 4.16, 42.98], [2.78, 2.77, 42.98], [0.0, 2.77, 42.98], [1.39, 1.38, 42.98], [0.0, 5.55, 42.98], [2.78, 5.55, 42.98], [1.39, 4.16, 40.97], [1.39, 1.38, 40.97], [4.17, 1.38, 40.97], [4.17, 4.16, 40.97], [1.39, 1.38, 38.97], [0.0, 5.55, 38.99], [2.78, 5.55, 38.96], [4.17, 4.16, 38.97], [2.78, 2.77, 38.97], [-0.0, 2.77, 39.0], [4.17, 1.38, 36.95], [4.22, 4.15, 36.96], [1.39, 4.16, 36.95], [1.33, 1.4, 36.96], [4.14, 4.18, 34.97], [2.78, 2.77, 35.04], [5.56, 2.77, 34.89], [1.42, 1.37, 34.97], [5.56, 5.55, 34.92], [2.78, 5.55, 35.1]], "largest_force_eV_per_A": 0.079}, "notes_on_the_results": {"known_limit": "Our DFT code often warns that a k-mesh, which is shifted off Γ, lacks the crystal's symmetry. For 107 bulk crystals with that warning, the HSE06 gaps were within 0.1 eV of VASP's. Its effect on the slabs is untested. ", "warnings": ["Cu₂CdSnS₄'s bare levels, and so the dipole, are those of its partly filled plane, and may be far from a real surface's. So may the line-up, where the crystals hardly bond."]}, "run_times": ["structure search with the learned potential PET-MAD and D3 (90 atoms): 276 s on 16 vCPUs (AMD EPYC).", "r²SCAN+rVV10 potentials and edges of a bulk crystal in our DFT code, 2 runs (8 to 10 atoms): 5 to 12 s each on 16 vCPUs (AMD EPYC, Intel Xeon).", "HSE06 band edges of a bulk crystal in our DFT code, 2 runs (8 to 10 atoms): 10 to 20 s each on 16 vCPUs (AMD EPYC).", "r²SCAN+rVV10 relaxation of a slab in our DFT code, 5 runs (40 to 90 atoms): 105 to 1,572 s each on 16 vCPUs (Intel Xeon).", "r²SCAN+rVV10 single point of a slab in our DFT code, 5 runs (40 to 90 atoms): 47 to 499 s each on 16 vCPUs (Intel Xeon)."]}